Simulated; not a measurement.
{"series": "Nb clusters on TiN(111), with a full layer of NH in the places of the next N", "what_changes": "the number of atoms", "about": "These values are gathered from the members' own records, and the series may have further members that aren't given here. A pair of members is compared in the methods that have both. The methods disagree on it if two put it in opposite orders, each by more than any stated margin, and it's otherwise too close to tell if one is within that margin. Signs are counted likewise. A percentage is null where the mean size is within the margin. Agreement between methods doesn't show that they're right.", "quantities": [{"quantity": "heaped less flat, for the whole cluster (positive if flat is lower), in eV", "methods_and_checks": ["Slab DFT in our DFT code, on the lowest flat and heaped clusters that a search with learned potentials and DFT found. Each semilocal method relaxed those, and any hybrid's or VASP's values are single points. A positive binding is a gain. One that breaks or much stretches a bond of the slab counts as reacted, and is used only where no other was found, or where most clusters react. A cluster is heaped if an atom sits on top of others, or stands over 1.2 Å above one and clearly further from the slab, so an upright one counts. Any other is called flat, and can be tilted, puckered or even three-dimensional. Either may be a saddle. This method missed our own marks against measurements. In r²SCAN+rVV10, dimers' binding on metals had a median error of 47% (0.09 eV; always guessing the measured median gives 34%), too strong in 6 of 14, with the right sign in 10 of 11 changes over 0.1 eV. Lone atoms' binding, nearly all on metals, had a median error of 26% (0.53 eV; always guessing the measured median gives 15%), too strong in 21 of 26, with the right sign in 48 of 62 changes over 0.1 eV. Whether the flat cluster of six is the lower gave the observed wetting in 50 of 59 pairs, and wrongly said 'wets' in 9 and 'does not wet' in 0, while guessing that metals alone are wetted gets 50. No nitride, silica or passivated face was among these. The search can miss a form's lowest cluster, and the slab, its mesh or a sheet's cell can be too small. A search of twice the effort from another seed, on 25 random pairs whose surface mostly stays intact, ended over 0.1 eV lower for 8 of 129 structures and as much higher for 1 (by at most 1.2 eV, or 11% of that one's binding against free atoms). It found 6 forms that the first hadn't, and missed 3. With a denser mesh (and a metal one layer thicker) or a wider sheet, the binding per atom of 12 clusters of four against free atoms moved by at most 0.09 eV (2%). Heaped less flat moved by at most 0.11 eV (10% of its mean size), but for one case whose new search missed the lowest heap, by 2.0 eV."], "members": [{"member": "2 atoms", "note": "A reacted structure lies 2.0 eV lower in r²SCAN+rVV10. Its own record lists doubts.", "r²SCAN+rVV10": 2.43, "RPBE": 2.25, "PBEsol": 3.17}, {"member": "3 atoms", "note": "A reacted structure lies 5.1 eV lower in r²SCAN+rVV10. Its own record lists doubts.", "r²SCAN+rVV10": 1.33, "RPBE": 1.11, "PBEsol": 1.88}, {"member": "6 atoms", "note": "Its flat form's atoms differ in height by 1.2 Å, so that form isn't a level layer. A reacted structure lies 13.1 eV lower in r²SCAN+rVV10. Its own record lists doubts.", "r²SCAN+rVV10": -3.47}], "agreement": {"margin": 0.05, "all methods": {"on_each_member's_sign": {"agree": 2, "disagree": 0}, "on_each_pair's_order": {"agree": 1, "disagree": 0}}, "RPBE against r²SCAN+rVV10": {"on_each_member's_sign": {"agree": 2, "disagree": 0}, "on_each_pair's_order": {"agree": 1, "disagree": 0}, "mean_difference": -0.2, "mean_absolute_difference_as_percent_of_the_mean_size": 10.6, "mean_absolute_difference_in_changes_between_members_as_percent_of_their_mean_size": 3.6}, "PBEsol against r²SCAN+rVV10": {"on_each_member's_sign": {"agree": 2, "disagree": 0}, "on_each_pair's_order": {"agree": 1, "disagree": 0}, "mean_difference": 0.645, "mean_absolute_difference_as_percent_of_the_mean_size": 34.3, "mean_absolute_difference_in_changes_between_members_as_percent_of_their_mean_size": 17.3}}}, {"quantity": "binding of the last atom, against a lone adatom, in eV", "methods_and_checks": ["Slab DFT in our DFT code, on the lowest flat and heaped clusters that a search with learned potentials and DFT found. Each semilocal method relaxed those, and any hybrid's or VASP's values are single points. A positive binding is a gain. One that breaks or much stretches a bond of the slab counts as reacted, and is used only where no other was found, or where most clusters react. A cluster is heaped if an atom sits on top of others, or stands over 1.2 Å above one and clearly further from the slab, so an upright one counts. Any other is called flat, and can be tilted, puckered or even three-dimensional. Either may be a saddle. This method missed our own marks against measurements. In r²SCAN+rVV10, dimers' binding on metals had a median error of 47% (0.09 eV; always guessing the measured median gives 34%), too strong in 6 of 14, with the right sign in 10 of 11 changes over 0.1 eV. Lone atoms' binding, nearly all on metals, had a median error of 26% (0.53 eV; always guessing the measured median gives 15%), too strong in 21 of 26, with the right sign in 48 of 62 changes over 0.1 eV. Whether the flat cluster of six is the lower gave the observed wetting in 50 of 59 pairs, and wrongly said 'wets' in 9 and 'does not wet' in 0, while guessing that metals alone are wetted gets 50. No nitride, silica or passivated face was among these. The search can miss a form's lowest cluster, and the slab, its mesh or a sheet's cell can be too small. A search of twice the effort from another seed, on 25 random pairs whose surface mostly stays intact, ended over 0.1 eV lower for 8 of 129 structures and as much higher for 1 (by at most 1.2 eV, or 11% of that one's binding against free atoms). It found 6 forms that the first hadn't, and missed 3. With a denser mesh (and a metal one layer thicker) or a wider sheet, the binding per atom of 12 clusters of four against free atoms moved by at most 0.09 eV (2%). Heaped less flat moved by at most 0.11 eV (10% of its mean size), but for one case whose new search missed the lowest heap, by 2.0 eV."], "members": [{"member": "2 atoms", "note": "A reacted structure lies 2.0 eV lower in r²SCAN+rVV10. Its own record lists doubts.", "r²SCAN+rVV10": 0.52, "RPBE": 0.29, "PBEsol": 0.3}, {"member": "3 atoms", "note": "A reacted structure lies 5.1 eV lower in r²SCAN+rVV10. Its own record lists doubts.", "r²SCAN+rVV10": 0.66, "RPBE": 0.49, "PBEsol": 0.56}, {"member": "4 atoms", "note": "A reacted structure lies 5.7 eV lower in r²SCAN+rVV10. Its own record lists doubts.", "r²SCAN+rVV10": 0.77, "RPBE": 0.76, "PBEsol": 0.23}, {"member": "5 atoms", "note": "Its flat form's atoms differ in height by 1.0 Å, so that form isn't a level layer. A reacted structure lies 9.9 eV lower in r²SCAN+rVV10. Its own record lists doubts.", "r²SCAN+rVV10": 0.12, "RPBE": 0.31, "PBEsol": -0.12}, {"member": "6 atoms", "note": "Its flat form's atoms differ in height by 1.2 Å, so that form isn't a level layer. A reacted structure lies 13.1 eV lower in r²SCAN+rVV10. Its own record lists doubts.", "r²SCAN+rVV10": 0.55, "RPBE": 0.64, "PBEsol": 0.14}], "agreement": {"margin": 0.05, "all methods": {"on_each_member's_sign": {"agree": 4, "disagree": 1}, "on_each_pair's_order": {"agree": 5, "disagree": 4, "too_close_to_tell": 1}}, "RPBE against r²SCAN+rVV10": {"on_each_member's_sign": {"agree": 5, "disagree": 0}, "on_each_pair's_order": {"agree": 7, "disagree": 1, "too_close_to_tell": 2}, "mean_difference": -0.026, "mean_absolute_difference_as_percent_of_the_mean_size": 26.3, "mean_absolute_difference_in_changes_between_members_as_percent_of_their_mean_size": 76.4}, "PBEsol against r²SCAN+rVV10": {"on_each_member's_sign": {"agree": 4, "disagree": 1}, "on_each_pair's_order": {"agree": 7, "disagree": 2, "too_close_to_tell": 1}, "mean_difference": -0.302, "mean_absolute_difference_as_percent_of_the_mean_size": 57.6, "mean_absolute_difference_in_changes_between_members_as_percent_of_their_mean_size": 74.3}}}, {"quantity": "energy per atom over the bulk metal, in eV", "methods_and_checks": ["Slab DFT in our DFT code, on the lowest flat and heaped clusters that a search with learned potentials and DFT found. Each semilocal method relaxed those, and any hybrid's or VASP's values are single points. A positive binding is a gain. One that breaks or much stretches a bond of the slab counts as reacted, and is used only where no other was found, or where most clusters react. A cluster is heaped if an atom sits on top of others, or stands over 1.2 Å above one and clearly further from the slab, so an upright one counts. Any other is called flat, and can be tilted, puckered or even three-dimensional. Either may be a saddle. This method missed our own marks against measurements. In r²SCAN+rVV10, dimers' binding on metals had a median error of 47% (0.09 eV; always guessing the measured median gives 34%), too strong in 6 of 14, with the right sign in 10 of 11 changes over 0.1 eV. Lone atoms' binding, nearly all on metals, had a median error of 26% (0.53 eV; always guessing the measured median gives 15%), too strong in 21 of 26, with the right sign in 48 of 62 changes over 0.1 eV. Whether the flat cluster of six is the lower gave the observed wetting in 50 of 59 pairs, and wrongly said 'wets' in 9 and 'does not wet' in 0, while guessing that metals alone are wetted gets 50. No nitride, silica or passivated face was among these. The search can miss a form's lowest cluster, and the slab, its mesh or a sheet's cell can be too small. A search of twice the effort from another seed, on 25 random pairs whose surface mostly stays intact, ended over 0.1 eV lower for 8 of 129 structures and as much higher for 1 (by at most 1.2 eV, or 11% of that one's binding against free atoms). It found 6 forms that the first hadn't, and missed 3. With a denser mesh (and a metal one layer thicker) or a wider sheet, the binding per atom of 12 clusters of four against free atoms moved by at most 0.09 eV (2%). Heaped less flat moved by at most 0.11 eV (10% of its mean size), but for one case whose new search missed the lowest heap, by 2.0 eV."], "members": [{"member": "2 atoms", "note": "A reacted structure lies 2.0 eV lower in r²SCAN+rVV10. Its own record lists doubts.", "r²SCAN+rVV10": 2.1, "RPBE": 2.02, "PBEsol": 1.8}, {"member": "3 atoms", "note": "A reacted structure lies 5.1 eV lower in r²SCAN+rVV10. Its own record lists doubts.", "r²SCAN+rVV10": 1.96, "RPBE": 1.9, "PBEsol": 1.66}, {"member": "4 atoms", "note": "A reacted structure lies 5.7 eV lower in r²SCAN+rVV10. Its own record lists doubts.", "r²SCAN+rVV10": 1.87, "RPBE": 1.78, "PBEsol": 1.68}, {"member": "5 atoms", "note": "Its flat form's atoms differ in height by 1.0 Å, so that form isn't a level layer. A reacted structure lies 9.9 eV lower in r²SCAN+rVV10. Its own record lists doubts.", "r²SCAN+rVV10": 1.94, "RPBE": 1.79, "PBEsol": 1.76}, {"member": "6 atoms", "note": "Its flat form's atoms differ in height by 1.2 Å, so that form isn't a level layer. A reacted structure lies 13.1 eV lower in r²SCAN+rVV10. Its own record lists doubts.", "r²SCAN+rVV10": 1.92, "RPBE": 1.75, "PBEsol": 1.76}], "agreement": {"margin": 0.04, "all methods": {"on_each_member's_sign": {"agree": 5, "disagree": 0}, "on_each_pair's_order": {"agree": 2, "disagree": 2, "too_close_to_tell": 6}}, "RPBE against r²SCAN+rVV10": {"on_each_member's_sign": {"agree": 5, "disagree": 0}, "on_each_pair's_order": {"agree": 5, "disagree": 0, "too_close_to_tell": 5}, "mean_difference": -0.11, "mean_absolute_difference_as_percent_of_the_mean_size": 5.6, "mean_absolute_difference_in_changes_between_members_as_percent_of_their_mean_size": 58.0}, "PBEsol against r²SCAN+rVV10": {"on_each_member's_sign": {"agree": 5, "disagree": 0}, "on_each_pair's_order": {"agree": 4, "disagree": 0, "too_close_to_tell": 6}, "mean_difference": -0.226, "mean_absolute_difference_as_percent_of_the_mean_size": 11.5, "mean_absolute_difference_in_changes_between_members_as_percent_of_their_mean_size": 80.0}}}]}